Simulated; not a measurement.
{"series": "Diffusion of the Al interstitial along interfaces of Al3Sc (L12)", "what_changes": "the liner or cap", "about": "These values are gathered from the members' own records, and the series may have further members that aren't given here. A pair of members is compared in the methods that have both. The methods disagree on it if two put it in opposite orders, each by more than any stated margin, and it's otherwise too close to tell if one is within that margin. Signs are counted likewise. A percentage is null where the mean size is within the margin. Agreement between methods doesn't show that they're right.", "quantities": [{"quantity": "migration barrier in the easiest direction, in eV", "methods_and_checks": [{"for": ["coincidence interface of Al3Sc(111) with N-terminated TiN(111)", "coincidence interface of Al3Sc(111) with N-terminated WC-type TaN(0001)", "coincidence interface of Al3Sc(111) with N-terminated wurtzite AlN(000-1)", "coincidence interface of Al3Sc(111) with O-terminated α-quartz SiO2(0001)", "coincidence interface of Al3Sc(111) with Ru(0001)", "coincidence interface of Al3Sc(111) with Si-terminated 3C-SiC(111)", "coincidence interface of Al3Sc(111) with Ta-terminated WC-type TaN(0001)", "coincidence interface of Al3Sc(111) with Ti(0001)", "coincidence interface of Al3Sc(111) with Ti-terminated TiN(111)"], "about": "r²SCAN forms and saddles in the DFT code, from a learned potential's search, with the other methods as single points on those structures, scaled to their own lattices. They're at 0 K, with one defect in a small periodic cell. Each migration barrier counts from the lowest state in its own cell, so an interface that binds the mover can have a higher one than the crystal and still carry more. A migration barrier leaves out the cost of forming the defect. Antisites weren't sought beside a guest, while one of the host's own defects stands for any small group that was found with that atom less or more. Guests weren't tried inside the liner or cap. This sort missed its lab check, of activation energies along wires' interfaces. Differences between liners or caps were off by 0.39 eV, or 128% of their measured size. Real liners and caps are often amorphous, and ours are crystals."}, {"for": ["coincidence interface of Al3Sc(111) with hcp Co(0001)"], "about": "Each migration barrier counts from the lowest state in its own cell, so an interface that binds the mover can have a higher one than the crystal and still carry more. A migration barrier leaves out the cost of forming the defect. Antisites weren't sought beside a guest, while one of the host's own defects stands for any small group that was found with that atom less or more. Guests weren't tried inside the liner or cap. This sort missed its lab check, of activation energies along wires' interfaces. Differences between liners or caps were off by 0.39 eV, or 128% of their measured size. Real liners and caps are often amorphous, and ours are crystals."}, {"for": ["coincidence interface of Al3Sc(111) with two sheets of graphene"], "about": "r²SCAN+rVV10 forms and saddles in the DFT code, from a learned potential's search, with the other methods as single points on those structures, scaled to their own lattices. They're at 0 K, with one defect in a small periodic cell. Each migration barrier counts from the lowest state in its own cell, so an interface that binds the mover can have a higher one than the crystal and still carry more. A migration barrier leaves out the cost of forming the defect. Antisites weren't sought beside a guest, while one of the host's own defects stands for any small group that was found with that atom less or more. Guests weren't tried inside the liner or cap. This sort missed its lab check, of activation energies along wires' interfaces. Differences between liners or caps were off by 0.39 eV, or 128% of their measured size. Real liners and caps are often amorphous, and ours are crystals."}], "members": [{"member": "coincidence interface of Al3Sc(111) with N-terminated TiN(111)", "r²SCAN": 0.13, "PBEsol": 0.12, "RPBE": 0.12}, {"member": "coincidence interface of Al3Sc(111) with N-terminated WC-type TaN(0001)", "r²SCAN": 0.18, "PBEsol": 0.14, "RPBE": 0.15}, {"member": "coincidence interface of Al3Sc(111) with N-terminated wurtzite AlN(000-1)", "note": "Unlike atoms of the wire have changed places beside the clean interface, so some may lie on the other element's sites. Sites here are named by their atoms in the clean cell. So a guest or vacancy in such an atom's place is really on the other sublattice, and its binding includes that antisite's removal, while the other element in its place restores the crystal's order.", "r²SCAN": 1.48, "PBEsol": 1.64, "RPBE": 1.31}, {"member": "coincidence interface of Al3Sc(111) with O-terminated α-quartz SiO2(0001)", "r²SCAN": 1.21, "PBEsol": 1.31, "RPBE": 1.25}, {"member": "coincidence interface of Al3Sc(111) with Ru(0001)", "note": "For the Al interstitial, at the interface: in this narrow cell its displaced atoms can form a row that closes on its own image, which is no lone defect. Such forms were set aside, with the hops whose proposed paths pass them, though one such form lies 1.07 eV lower in r²SCAN, at the relaxations' settings. For the Al interstitial, at the interface: in its lowest form the two sides have sheared by 0.4 Å, which one defect couldn't do to a wide interface, so its energy depends on the cell's coverage. For the Al interstitial, at the interface: the host can rebuild around it into a structure that is 2.64 eV lower in r²SCAN, at the relaxations' settings. That was set aside, so its forms here are only metastable, and a route through rebuilt ones might have a lower top.", "r²SCAN": 1.04, "PBEsol": 1.07, "RPBE": 0.9}, {"member": "coincidence interface of Al3Sc(111) with Si-terminated 3C-SiC(111)", "note": "For the Al interstitial, at the interface: the host can rebuild around it into a structure that is 0.59 eV lower in r²SCAN, at the relaxations' settings. That was set aside, so its forms here are only metastable, and a route through rebuilt ones might have a lower top.", "r²SCAN": 0.38, "PBEsol": 0.54, "RPBE": 0.33}, {"member": "coincidence interface of Al3Sc(111) with Ta-terminated WC-type TaN(0001)", "r²SCAN": 0.35, "PBEsol": 0.32, "RPBE": 0.3}, {"member": "coincidence interface of Al3Sc(111) with Ti(0001)", "note": "For the Al interstitial, at the interface: the host can rebuild around it into a structure that is 0.48 eV lower in r²SCAN, at the relaxations' settings. That was set aside, so its forms here are only metastable, and a route through rebuilt ones might have a lower top.", "r²SCAN": 0.12, "PBEsol": 0.08, "RPBE": 0.1}, {"member": "coincidence interface of Al3Sc(111) with Ti-terminated TiN(111)", "r²SCAN": 0.11, "PBEsol": 0.07, "RPBE": 0.08}, {"member": "coincidence interface of Al3Sc(111) with hcp Co(0001)"}, {"member": "coincidence interface of Al3Sc(111) with two sheets of graphene", "note": "For the Al interstitial, at the interface: in RPBE+D4, the program warns that its dispersion energy at its lowest form may not compare with other structures'.", "r²SCAN+rVV10": 0.44, "rev-vdW-DF2": 0.35, "RPBE+D4": 0.42}]}, {"quantity": "segregation energy of the lowest state, in eV (negative where it's bound)", "methods_and_checks": [{"for": ["coincidence interface of Al3Sc(111) with N-terminated TiN(111)", "coincidence interface of Al3Sc(111) with N-terminated WC-type TaN(0001)", "coincidence interface of Al3Sc(111) with N-terminated wurtzite AlN(000-1)", "coincidence interface of Al3Sc(111) with O-terminated α-quartz SiO2(0001)", "coincidence interface of Al3Sc(111) with Ru(0001)", "coincidence interface of Al3Sc(111) with Si-terminated 3C-SiC(111)", "coincidence interface of Al3Sc(111) with Ta-terminated WC-type TaN(0001)", "coincidence interface of Al3Sc(111) with Ti(0001)", "coincidence interface of Al3Sc(111) with Ti-terminated TiN(111)"], "about": "r²SCAN forms and saddles in the DFT code, from a learned potential's search, with the other methods as single points on those structures, scaled to their own lattices. They're at 0 K, with one defect in a small periodic cell. Each migration barrier counts from the lowest state in its own cell, so an interface that binds the mover can have a higher one than the crystal and still carry more. A migration barrier leaves out the cost of forming the defect. Antisites weren't sought beside a guest, while one of the host's own defects stands for any small group that was found with that atom less or more. Guests weren't tried inside the liner or cap. This sort missed its lab check, of activation energies along wires' interfaces. Differences between liners or caps were off by 0.39 eV, or 128% of their measured size. Real liners and caps are often amorphous, and ours are crystals."}, {"for": ["coincidence interface of Al3Sc(111) with hcp Co(0001)"], "about": "Each migration barrier counts from the lowest state in its own cell, so an interface that binds the mover can have a higher one than the crystal and still carry more. A migration barrier leaves out the cost of forming the defect. Antisites weren't sought beside a guest, while one of the host's own defects stands for any small group that was found with that atom less or more. Guests weren't tried inside the liner or cap. This sort missed its lab check, of activation energies along wires' interfaces. Differences between liners or caps were off by 0.39 eV, or 128% of their measured size. Real liners and caps are often amorphous, and ours are crystals."}, {"for": ["coincidence interface of Al3Sc(111) with two sheets of graphene"], "about": "r²SCAN+rVV10 forms and saddles in the DFT code, from a learned potential's search, with the other methods as single points on those structures, scaled to their own lattices. They're at 0 K, with one defect in a small periodic cell. Each migration barrier counts from the lowest state in its own cell, so an interface that binds the mover can have a higher one than the crystal and still carry more. A migration barrier leaves out the cost of forming the defect. Antisites weren't sought beside a guest, while one of the host's own defects stands for any small group that was found with that atom less or more. Guests weren't tried inside the liner or cap. This sort missed its lab check, of activation energies along wires' interfaces. Differences between liners or caps were off by 0.39 eV, or 128% of their measured size. Real liners and caps are often amorphous, and ours are crystals."}], "members": [{"member": "coincidence interface of Al3Sc(111) with N-terminated TiN(111)", "r²SCAN": -0.6, "PBEsol": -0.59, "RPBE": -0.56}, {"member": "coincidence interface of Al3Sc(111) with N-terminated WC-type TaN(0001)", "r²SCAN": -0.62, "PBEsol": -0.57, "RPBE": -0.57}, {"member": "coincidence interface of Al3Sc(111) with N-terminated wurtzite AlN(000-1)", "note": "Unlike atoms of the wire have changed places beside the clean interface, so some may lie on the other element's sites. Sites here are named by their atoms in the clean cell. So a guest or vacancy in such an atom's place is really on the other sublattice, and its binding includes that antisite's removal, while the other element in its place restores the crystal's order.", "r²SCAN": -2.87, "PBEsol": -3.15, "RPBE": -2.67}, {"member": "coincidence interface of Al3Sc(111) with O-terminated α-quartz SiO2(0001)", "r²SCAN": -2.75, "PBEsol": -2.86, "RPBE": -2.51}, {"member": "coincidence interface of Al3Sc(111) with Ru(0001)", "note": "For the Al interstitial, at the interface: in this narrow cell its displaced atoms can form a row that closes on its own image, which is no lone defect. Such forms were set aside, with the hops whose proposed paths pass them, though one such form lies 1.07 eV lower in r²SCAN, at the relaxations' settings. For the Al interstitial, at the interface: in its lowest form the two sides have sheared by 0.4 Å, which one defect couldn't do to a wide interface, so its energy depends on the cell's coverage. For the Al interstitial, at the interface: the host can rebuild around it into a structure that is 2.64 eV lower in r²SCAN, at the relaxations' settings. That was set aside, so its forms here are only metastable, and a route through rebuilt ones might have a lower top.", "r²SCAN": -1.65, "PBEsol": -1.65, "RPBE": -1.48}, {"member": "coincidence interface of Al3Sc(111) with Si-terminated 3C-SiC(111)", "note": "For the Al interstitial, at the interface: the host can rebuild around it into a structure that is 0.59 eV lower in r²SCAN, at the relaxations' settings. That was set aside, so its forms here are only metastable, and a route through rebuilt ones might have a lower top.", "r²SCAN": -1.1, "PBEsol": -1.22, "RPBE": -1.01}, {"member": "coincidence interface of Al3Sc(111) with Ta-terminated WC-type TaN(0001)", "r²SCAN": -1.05, "PBEsol": -0.98, "RPBE": -0.94}, {"member": "coincidence interface of Al3Sc(111) with Ti(0001)", "note": "For the Al interstitial, at the interface: the host can rebuild around it into a structure that is 0.48 eV lower in r²SCAN, at the relaxations' settings. That was set aside, so its forms here are only metastable, and a route through rebuilt ones might have a lower top.", "r²SCAN": -0.76, "PBEsol": -0.8, "RPBE": -0.7}, {"member": "coincidence interface of Al3Sc(111) with Ti-terminated TiN(111)", "r²SCAN": -0.61, "PBEsol": -0.62, "RPBE": -0.58}, {"member": "coincidence interface of Al3Sc(111) with hcp Co(0001)"}, {"member": "coincidence interface of Al3Sc(111) with two sheets of graphene", "note": "For the Al interstitial, at the interface: in RPBE+D4, the program warns that its dispersion energy at its lowest form may not compare with other structures'.", "r²SCAN+rVV10": -2.72, "rev-vdW-DF2": -2.56, "RPBE+D4": -2.71}]}, {"quantity": "migration barrier in the easiest direction less the perfect crystal's, in eV", "methods_and_checks": [{"for": ["coincidence interface of Al3Sc(111) with N-terminated TiN(111)", "coincidence interface of Al3Sc(111) with N-terminated WC-type TaN(0001)", "coincidence interface of Al3Sc(111) with N-terminated wurtzite AlN(000-1)", "coincidence interface of Al3Sc(111) with O-terminated α-quartz SiO2(0001)", "coincidence interface of Al3Sc(111) with Ru(0001)", "coincidence interface of Al3Sc(111) with Si-terminated 3C-SiC(111)", "coincidence interface of Al3Sc(111) with Ta-terminated WC-type TaN(0001)", "coincidence interface of Al3Sc(111) with Ti(0001)", "coincidence interface of Al3Sc(111) with Ti-terminated TiN(111)"], "about": "r²SCAN forms and saddles in the DFT code, from a learned potential's search, with the other methods as single points on those structures, scaled to their own lattices. They're at 0 K, with one defect in a small periodic cell. Each migration barrier counts from the lowest state in its own cell, so an interface that binds the mover can have a higher one than the crystal and still carry more. A migration barrier leaves out the cost of forming the defect. Antisites weren't sought beside a guest, while one of the host's own defects stands for any small group that was found with that atom less or more. Guests weren't tried inside the liner or cap. This sort missed its lab check, of activation energies along wires' interfaces. Differences between liners or caps were off by 0.39 eV, or 128% of their measured size. Real liners and caps are often amorphous, and ours are crystals."}, {"for": ["coincidence interface of Al3Sc(111) with hcp Co(0001)"], "about": "Each migration barrier counts from the lowest state in its own cell, so an interface that binds the mover can have a higher one than the crystal and still carry more. A migration barrier leaves out the cost of forming the defect. Antisites weren't sought beside a guest, while one of the host's own defects stands for any small group that was found with that atom less or more. Guests weren't tried inside the liner or cap. This sort missed its lab check, of activation energies along wires' interfaces. Differences between liners or caps were off by 0.39 eV, or 128% of their measured size. Real liners and caps are often amorphous, and ours are crystals."}, {"for": ["coincidence interface of Al3Sc(111) with two sheets of graphene"], "about": "r²SCAN+rVV10 forms and saddles in the DFT code, from a learned potential's search, with the other methods as single points on those structures, scaled to their own lattices. They're at 0 K, with one defect in a small periodic cell. Each migration barrier counts from the lowest state in its own cell, so an interface that binds the mover can have a higher one than the crystal and still carry more. A migration barrier leaves out the cost of forming the defect. Antisites weren't sought beside a guest, while one of the host's own defects stands for any small group that was found with that atom less or more. Guests weren't tried inside the liner or cap. This sort missed its lab check, of activation energies along wires' interfaces. Differences between liners or caps were off by 0.39 eV, or 128% of their measured size. Real liners and caps are often amorphous, and ours are crystals."}], "members": [{"member": "coincidence interface of Al3Sc(111) with N-terminated TiN(111)", "r²SCAN": 0.05, "PBEsol": 0.08, "RPBE": 0.06}, {"member": "coincidence interface of Al3Sc(111) with N-terminated WC-type TaN(0001)", "r²SCAN": 0.1, "PBEsol": 0.1, "RPBE": 0.09}, {"member": "coincidence interface of Al3Sc(111) with N-terminated wurtzite AlN(000-1)", "note": "Unlike atoms of the wire have changed places beside the clean interface, so some may lie on the other element's sites. Sites here are named by their atoms in the clean cell. So a guest or vacancy in such an atom's place is really on the other sublattice, and its binding includes that antisite's removal, while the other element in its place restores the crystal's order.", "r²SCAN": 1.41, "PBEsol": 1.6, "RPBE": 1.26}, {"member": "coincidence interface of Al3Sc(111) with O-terminated α-quartz SiO2(0001)", "r²SCAN": 1.14, "PBEsol": 1.27, "RPBE": 1.2}, {"member": "coincidence interface of Al3Sc(111) with Ru(0001)", "note": "For the Al interstitial, at the interface: in this narrow cell its displaced atoms can form a row that closes on its own image, which is no lone defect. Such forms were set aside, with the hops whose proposed paths pass them, though one such form lies 1.07 eV lower in r²SCAN, at the relaxations' settings. For the Al interstitial, at the interface: in its lowest form the two sides have sheared by 0.4 Å, which one defect couldn't do to a wide interface, so its energy depends on the cell's coverage. For the Al interstitial, at the interface: the host can rebuild around it into a structure that is 2.64 eV lower in r²SCAN, at the relaxations' settings. That was set aside, so its forms here are only metastable, and a route through rebuilt ones might have a lower top.", "r²SCAN": 0.96, "PBEsol": 1.04, "RPBE": 0.85}, {"member": "coincidence interface of Al3Sc(111) with Si-terminated 3C-SiC(111)", "note": "For the Al interstitial, at the interface: the host can rebuild around it into a structure that is 0.59 eV lower in r²SCAN, at the relaxations' settings. That was set aside, so its forms here are only metastable, and a route through rebuilt ones might have a lower top.", "r²SCAN": 0.31, "PBEsol": 0.5, "RPBE": 0.28}, {"member": "coincidence interface of Al3Sc(111) with Ta-terminated WC-type TaN(0001)", "r²SCAN": 0.28, "PBEsol": 0.28, "RPBE": 0.25}, {"member": "coincidence interface of Al3Sc(111) with Ti(0001)", "note": "For the Al interstitial, at the interface: the host can rebuild around it into a structure that is 0.48 eV lower in r²SCAN, at the relaxations' settings. That was set aside, so its forms here are only metastable, and a route through rebuilt ones might have a lower top.", "r²SCAN": 0.05, "PBEsol": 0.04, "RPBE": 0.04}, {"member": "coincidence interface of Al3Sc(111) with Ti-terminated TiN(111)", "r²SCAN": 0.03, "PBEsol": 0.04, "RPBE": 0.03}, {"member": "coincidence interface of Al3Sc(111) with hcp Co(0001)"}, {"member": "coincidence interface of Al3Sc(111) with two sheets of graphene", "note": "For the Al interstitial, at the interface: in RPBE+D4, the program warns that its dispersion energy at its lowest form may not compare with other structures'.", "r²SCAN+rVV10": 0.37, "rev-vdW-DF2": 0.3, "RPBE+D4": 0.37}]}, {"quantity": "activation energy of that mover's dilute flux in the easiest direction less the perfect crystal's, in eV (with the segregation energy counted)", "methods_and_checks": [{"for": ["coincidence interface of Al3Sc(111) with N-terminated TiN(111)", "coincidence interface of Al3Sc(111) with N-terminated WC-type TaN(0001)", "coincidence interface of Al3Sc(111) with N-terminated wurtzite AlN(000-1)", "coincidence interface of Al3Sc(111) with O-terminated α-quartz SiO2(0001)", "coincidence interface of Al3Sc(111) with Ru(0001)", "coincidence interface of Al3Sc(111) with Si-terminated 3C-SiC(111)", "coincidence interface of Al3Sc(111) with Ta-terminated WC-type TaN(0001)", "coincidence interface of Al3Sc(111) with Ti(0001)", "coincidence interface of Al3Sc(111) with Ti-terminated TiN(111)"], "about": "r²SCAN forms and saddles in the DFT code, from a learned potential's search, with the other methods as single points on those structures, scaled to their own lattices. They're at 0 K, with one defect in a small periodic cell. Each migration barrier counts from the lowest state in its own cell, so an interface that binds the mover can have a higher one than the crystal and still carry more. A migration barrier leaves out the cost of forming the defect. Antisites weren't sought beside a guest, while one of the host's own defects stands for any small group that was found with that atom less or more. Guests weren't tried inside the liner or cap. This sort missed its lab check, of activation energies along wires' interfaces. Differences between liners or caps were off by 0.39 eV, or 128% of their measured size. Real liners and caps are often amorphous, and ours are crystals."}, {"for": ["coincidence interface of Al3Sc(111) with hcp Co(0001)"], "about": "Each migration barrier counts from the lowest state in its own cell, so an interface that binds the mover can have a higher one than the crystal and still carry more. A migration barrier leaves out the cost of forming the defect. Antisites weren't sought beside a guest, while one of the host's own defects stands for any small group that was found with that atom less or more. Guests weren't tried inside the liner or cap. This sort missed its lab check, of activation energies along wires' interfaces. Differences between liners or caps were off by 0.39 eV, or 128% of their measured size. Real liners and caps are often amorphous, and ours are crystals."}, {"for": ["coincidence interface of Al3Sc(111) with two sheets of graphene"], "about": "r²SCAN+rVV10 forms and saddles in the DFT code, from a learned potential's search, with the other methods as single points on those structures, scaled to their own lattices. They're at 0 K, with one defect in a small periodic cell. Each migration barrier counts from the lowest state in its own cell, so an interface that binds the mover can have a higher one than the crystal and still carry more. A migration barrier leaves out the cost of forming the defect. Antisites weren't sought beside a guest, while one of the host's own defects stands for any small group that was found with that atom less or more. Guests weren't tried inside the liner or cap. This sort missed its lab check, of activation energies along wires' interfaces. Differences between liners or caps were off by 0.39 eV, or 128% of their measured size. Real liners and caps are often amorphous, and ours are crystals."}], "members": [{"member": "coincidence interface of Al3Sc(111) with N-terminated TiN(111)", "r²SCAN": -0.54, "PBEsol": -0.51, "RPBE": -0.5}, {"member": "coincidence interface of Al3Sc(111) with N-terminated WC-type TaN(0001)", "r²SCAN": -0.52, "PBEsol": -0.47, "RPBE": -0.48}, {"member": "coincidence interface of Al3Sc(111) with N-terminated wurtzite AlN(000-1)", "note": "Unlike atoms of the wire have changed places beside the clean interface, so some may lie on the other element's sites. Sites here are named by their atoms in the clean cell. So a guest or vacancy in such an atom's place is really on the other sublattice, and its binding includes that antisite's removal, while the other element in its place restores the crystal's order.", "r²SCAN": -1.46, "PBEsol": -1.55, "RPBE": -1.41}, {"member": "coincidence interface of Al3Sc(111) with O-terminated α-quartz SiO2(0001)", "r²SCAN": -1.61, "PBEsol": -1.59, "RPBE": -1.31}, {"member": "coincidence interface of Al3Sc(111) with Ru(0001)", "note": "For the Al interstitial, at the interface: in this narrow cell its displaced atoms can form a row that closes on its own image, which is no lone defect. Such forms were set aside, with the hops whose proposed paths pass them, though one such form lies 1.07 eV lower in r²SCAN, at the relaxations' settings. For the Al interstitial, at the interface: in its lowest form the two sides have sheared by 0.4 Å, which one defect couldn't do to a wide interface, so its energy depends on the cell's coverage. For the Al interstitial, at the interface: the host can rebuild around it into a structure that is 2.64 eV lower in r²SCAN, at the relaxations' settings. That was set aside, so its forms here are only metastable, and a route through rebuilt ones might have a lower top.", "r²SCAN": -0.69, "PBEsol": -0.61, "RPBE": -0.64}, {"member": "coincidence interface of Al3Sc(111) with Si-terminated 3C-SiC(111)", "note": "For the Al interstitial, at the interface: the host can rebuild around it into a structure that is 0.59 eV lower in r²SCAN, at the relaxations' settings. That was set aside, so its forms here are only metastable, and a route through rebuilt ones might have a lower top.", "r²SCAN": -0.8, "PBEsol": -0.72, "RPBE": -0.73}, {"member": "coincidence interface of Al3Sc(111) with Ta-terminated WC-type TaN(0001)", "r²SCAN": -0.77, "PBEsol": -0.7, "RPBE": -0.7}, {"member": "coincidence interface of Al3Sc(111) with Ti(0001)", "note": "For the Al interstitial, at the interface: the host can rebuild around it into a structure that is 0.48 eV lower in r²SCAN, at the relaxations' settings. That was set aside, so its forms here are only metastable, and a route through rebuilt ones might have a lower top.", "r²SCAN": -0.71, "PBEsol": -0.76, "RPBE": -0.66}, {"member": "coincidence interface of Al3Sc(111) with Ti-terminated TiN(111)", "r²SCAN": -0.58, "PBEsol": -0.58, "RPBE": -0.55}, {"member": "coincidence interface of Al3Sc(111) with hcp Co(0001)"}, {"member": "coincidence interface of Al3Sc(111) with two sheets of graphene", "note": "For the Al interstitial, at the interface: in RPBE+D4, the program warns that its dispersion energy at its lowest form may not compare with other structures'.", "r²SCAN+rVV10": -2.35, "rev-vdW-DF2": -2.26, "RPBE+D4": -2.34}]}]}